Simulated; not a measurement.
{"formula": "NiIrSb", "space_group": "P4/nmm", "property": "Bader charges", "method": {"name": "r²SCAN, with Bader's analysis of the density", "program": "our DFT code", "known_error": "In our tests on over 100 crystals, our DFT code's and VASP's mean charges of an element differed by 0.01 e in the median, and by about 0.3 e at most, in perchlorates, where our DFT code's match a calculation with all the electrons."}, "notes": ["A Bader charge is not an oxidation state: in a salt it's usually smaller, and in an alloy it also counts how the atoms share the space.", "Our own script averages the atoms' charges, and gives any maximum of the density on a bond between two like atoms of a non-metal or metalloid to those atoms.", "Electrons between the atoms, as in an electride, count as an atom's unless the density has a maximum there.", "The values leave out spin–orbit coupling."], "values": {"mean_charges_e": {"Ni": -0.01, "Ir": -0.56, "Sb": 0.57}, "mean_basin_volumes_Å3": {"Ni": 11.1, "Ir": 19.3, "Sb": 15.9}}, "structure": {"origin_choice": 2, "cell": {"a": 3.801, "c": 6.417}, "sites": [["Ni", "2a", 0.75, 0.25, 0], ["Ir", "2c", 0.25, 0.25, 0.3446], ["Sb", "2c", 0.25, 0.25, 0.7426]], "relaxed_in": "r²SCAN", "starting_structure": "a guess, made by putting other elements into a known structure and scaling its cell"}, "ground_state": {"method": "r²SCAN", "program": "our DFT code", "energy_above_hull_meV_per_atom": 258, "magnetic_order": "none"}, "run_times": {"this_property": ["Our DFT code, r²SCAN single point with Bader charges (6 atoms, 968 k-points): 22 s on 4 vCPUs (AMD EPYC)."]}}